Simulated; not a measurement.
{"series": "Core-level shifts of the host's atoms around an interstitial guest in α-quartz SiO₂", "what_changes": "the guest and the charge, and with them at times the shape or the kind of site", "about": "These values are gathered from the members' own records, and the series may have further members that aren't given here. A pair of members is compared in the methods that have both. The methods disagree on it if two put it in opposite orders, each by more than any stated margin, and it's otherwise too close to tell if one is within that margin. Signs are counted likewise. A percentage is null where the mean size is within the margin. Agreement between methods doesn't show that they're right.", "quantities": [{"quantity": "the O 1s shift of any O that is bonded to H, or else of the defect's own O, or else of the one whose bonds it changes most, or if our count of bonds finds none, of the one within 5.5 Å that has the largest initial-state shift, against its own site in the perfect crystal (or, if it's on none, the mean of the sites), in eV", "methods_and_checks": ["Each is a ΔSCF shift in VASP, with a whole core hole, on r²SCAN's structure in a cell of 144 sites, and is positive for a higher binding energy. A small v is a vacancy. This method missed its lab check: r²SCAN's shifts of hosts' atoms were a mean 56% off those measured for the same bonds at surfaces, at interfaces and in films, mostly too large at charged defects and too small at neutral ones, and its shifts of guests were 89% off. That of Si–H in silicon had the wrong sign, and no metal's line was checked."], "members": [{"member": "Ag_i(+1)", "note": "The O is on or near a site of its own, 2.2 Å from the nearest part of the defect, and has 2 Si at 1.65 Å and 1 Ag at 2.23 Å.", "r²SCAN": 1.31, "HSE06": 1.33, "PBEsol": 1.33}, {"member": "Au_i(+1)", "note": "The O is on or near a site of its own, 2.1 Å from the nearest part of the defect, and has 2 Si at 1.68 to 1.69 Å and 1 Au at 2.07 Å.", "r²SCAN": 1.85, "HSE06": 1.87, "PBEsol": 1.87}, {"member": "B_i(+1)", "note": "The O is part of the defect itself, on no site of O's own or sharing one, and has 1 B at 1.31 Å and 1 Si at 1.63 Å.", "r²SCAN": 1.54, "HSE06": 1.53, "PBEsol": 1.48}, {"member": "B_i(+3)", "note": "The O is on or near a site of its own, 1.5 Å from the nearest part of the defect, and has 1 B at 1.51 Å and 2 Si at 1.74 to 1.77 Å.", "r²SCAN": 5.24, "HSE06": 5.32, "PBEsol": 5.16}, {"member": "B_i(-1)", "note": "The O is part of the defect itself, on no site of O's own or sharing one, and has 1 B at 1.31 Å and 1 Si at 1.78 Å. The added B has taken a site of O, and the atom between the sites is the O that it ousted.", "r²SCAN": -2.4, "HSE06": -2.39, "PBEsol": -2.22}, {"member": "C_i(+2)", "note": "The O is on or near a site of its own, 1.3 Å from the nearest part of the defect, and has 1 C at 1.28 Å and 1 Si at 1.73 Å. In the search for starts, the same atoms had a lower state as another defect, so this one is metastable.", "r²SCAN": 3.76, "HSE06": 3.84, "PBEsol": 3.68}, {"member": "C_i(-2)", "note": "The O is part of the defect itself, on no site of O's own or sharing one, and has 1 C at 1.45 Å and 1 Si at 1.72 Å. The added C has taken a site of O, and the atom between the sites is the O that it ousted.", "r²SCAN": -4.2, "HSE06": -4.21, "PBEsol": -3.98}, {"member": "C_i(0)", "note": "The O is part of the defect itself, on no site of O's own or sharing one, and has 1 C at 1.24 Å.", "r²SCAN": -0.47, "HSE06": -0.34, "PBEsol": -0.43}, {"member": "Cu_i(+1)", "note": "The O is on or near a site of its own, 1.9 Å from the nearest part of the defect, and has 2 Si at 1.66 to 1.67 Å and 1 Cu at 1.91 Å.", "r²SCAN": 1.83, "HSE06": 1.82, "PBEsol": 1.85}, {"member": "F_i(-1)", "note": "The O is on or near a site of its own, 3.4 Å from the nearest part of the defect, and has 2 Si at 1.58 to 1.73 Å. It was chosen for its initial-state shift.", "r²SCAN": -2.3, "HSE06": -2.3, "PBEsol": -2.2}, {"member": "H_i(+1)", "note": "The O is on or near a site of its own, 1.0 Å from the nearest part of the defect, and has 1 H at 1.00 Å and 2 Si at 1.75 to 1.76 Å.", "r²SCAN": 3.8, "HSE06": 3.85, "PBEsol": 3.65}, {"member": "H_i(-1)", "note": "The O is on or near a site of its own, 3.3 Å from the nearest part of the defect, and has 2 Si at 1.58 to 1.75 Å. It was chosen for its initial-state shift.", "r²SCAN": -2.47, "HSE06": -2.48, "PBEsol": -2.37}, {"member": "Ir_i(+3)", "note": "The O is on or near a site of its own, 2.1 Å from the nearest part of the defect, and has 2 Si at 1.71 to 1.72 Å and 1 Ir at 2.14 Å. With the hole the lowest empty level lies only 0.14 eV in r²SCAN and 0.04 eV in PBEsol above the highest filled one, at this k-point. So some charge may have fallen towards that hole, or another final state may lie close by, and this shift is less sure.", "r²SCAN": 3.74, "HSE06": 3.89, "PBEsol": 3.67}, {"member": "Ir_i(-1)", "note": "The O is on or near a site of its own, 2.0 Å from the nearest part of the defect, and has 2 Si at 1.77 Å and 1 Ir at 2.05 Å.", "r²SCAN": -2.25, "HSE06": -2.24, "PBEsol": -2.04}, {"member": "K_i(+1)", "note": "The O is on or near a site of its own, 2.6 Å from the nearest part of the defect, and has 2 Si at 1.64 Å and 1 K at 2.58 Å.", "r²SCAN": 1.11, "HSE06": 1.12, "PBEsol": 1.09}, {"member": "Li_i(+1)", "note": "The O is on or near a site of its own, 2.0 Å from the nearest part of the defect, and has 2 Si at 1.65 Å and 1 Li at 1.98 Å.", "r²SCAN": 1.48, "HSE06": 1.5, "PBEsol": 1.46}, {"member": "N_i(-1)", "note": "The O is part of the defect itself, on no site of O's own or sharing one, and has 1 N at 1.46 Å and 1 Si at 1.83 Å.", "r²SCAN": -2.17, "HSE06": -2.12, "PBEsol": -2.03}, {"member": "Na_i(+1)", "note": "The O is on or near a site of its own, 2.2 Å from the nearest part of the defect, and has 2 Si at 1.63 to 1.64 Å and 1 Na at 2.17 Å.", "r²SCAN": 1.29, "HSE06": 1.3, "PBEsol": 1.28}, {"member": "Pt_i(+2)", "note": "The O is on or near a site of its own, 2.0 Å from the nearest part of the defect, and has 2 Si at 1.69 Å and 1 Pt at 2.00 Å.", "r²SCAN": 3.41, "HSE06": 3.52, "PBEsol": 3.38}, {"member": "Pt_i(0)", "note": "The O is on or near a site of its own, 2.0 Å from the nearest part of the defect, and has 2 Si at 1.64 to 1.80 Å and 1 Pt at 2.01 Å. Another O shifts the other way, by +1.11 eV in r²SCAN.", "r²SCAN": -0.01, "HSE06": 0.02, "PBEsol": 0.08}], "agreement": {"margin": 0.1, "all methods": {"on_each_member's_sign": {"agree": 19, "disagree": 0, "too_close_to_tell": 1}, "on_each_pair's_order": {"agree": 180, "disagree": 0, "too_close_to_tell": 10}}, "HSE06 against r²SCAN": {"on_each_member's_sign": {"agree": 19, "disagree": 0, "too_close_to_tell": 1}, "on_each_pair's_order": {"agree": 180, "disagree": 0, "too_close_to_tell": 10}, "mean_difference": 0.037, "mean_absolute_difference_as_percent_of_the_mean_size": 1.8, "mean_absolute_difference_in_changes_between_members_as_percent_of_their_mean_size": 1.7}, "PBEsol against r²SCAN": {"on_each_member's_sign": {"agree": 19, "disagree": 0, "too_close_to_tell": 1}, "on_each_pair's_order": {"agree": 180, "disagree": 0, "too_close_to_tell": 10}, "mean_difference": 0.031, "mean_absolute_difference_as_percent_of_the_mean_size": 3.6, "mean_absolute_difference_in_changes_between_members_as_percent_of_their_mean_size": 3.9}}}, {"quantity": "the Si 2p shift of the defect's own Si, or else of the one whose bonds it changes most, or if our count of bonds finds none, of the one within 5.5 Å that has the largest initial-state shift, against its own site in the perfect crystal (or, if it's on none, the mean of the sites), in eV", "methods_and_checks": ["Each is a ΔSCF shift in VASP, with a whole core hole, on r²SCAN's structure in a cell of 144 sites, and is positive for a higher binding energy. A small v is a vacancy. This method missed its lab check: r²SCAN's shifts of hosts' atoms were a mean 56% off those measured for the same bonds at surfaces, at interfaces and in films, mostly too large at charged defects and too small at neutral ones, and its shifts of guests were 89% off. That of Si–H in silicon had the wrong sign, and no metal's line was checked. In our tests on a few gas molecules, the frozen core of this PAW file for Si made Si 2p shifts about 10% larger than all-electron ΔSCF's in PySCF with bonds to F or Cl, and about 20% with bonds to O."], "members": [{"member": "Ag_i(+1)", "note": "The Si is on or near a site of its own, 2.9 Å from the nearest part of the defect, and has 4 O at 1.59 to 1.65 Å. It was chosen for its initial-state shift.", "r²SCAN": 1.19, "HSE06": 1.21, "PBEsol": 1.17}, {"member": "Au_i(+1)", "note": "The Si is on or near a site of its own, 2.9 Å from the nearest part of the defect, and has 4 O at 1.59 to 1.69 Å. It was chosen for its initial-state shift.", "r²SCAN": 1.28, "HSE06": 1.3, "PBEsol": 1.25}, {"member": "B_i(+1)", "note": "The Si is on or near a site of its own, 2.4 Å from the nearest part of the defect, and has 3 O at 1.61 to 1.66 Å and 1 Si at 2.33 Å.", "HSE06": 0.1}, {"member": "B_i(+3)", "note": "The Si is on or near a site of its own, 2.4 Å from the nearest part of the defect, and has 4 O at 1.56 to 1.74 Å. It was chosen for its initial-state shift.", "r²SCAN": 4.09, "HSE06": 4.14, "PBEsol": 3.98}, {"member": "B_i(-1)", "note": "The Si is on or near a site of its own, 2.0 Å from the nearest part of the defect, and has 3 O at 1.63 to 1.65 Å and 1 B at 1.96 Å. The added B has taken a site of O, and the atom between the sites is the O that it ousted.", "r²SCAN": -2.31, "HSE06": -2.26, "PBEsol": -2.18}, {"member": "C_i(+2)", "note": "The Si is part of the defect itself, on no site of Si's own or sharing one, and has 3 O at 1.56 to 1.78 Å, 1 C at 1.88 Å and 1 Si at 2.46 Å. In the search for starts, the same atoms had a lower state as another defect, so this one is metastable.", "r²SCAN": 2.73, "HSE06": 2.85, "PBEsol": 2.64}, {"member": "C_i(-2)", "note": "The Si is on or near a site of its own, 1.8 Å from the nearest part of the defect, and has 3 O at 1.64 to 1.67 Å and 1 C at 1.75 Å. The added C has taken a site of O, and the atom between the sites is the O that it ousted.", "r²SCAN": -3.38, "HSE06": -3.36, "PBEsol": -3.25}, {"member": "C_i(0)", "note": "The Si is on or near a site of its own, 1.9 Å from the nearest part of the defect, and has 3 O at 1.61 Å and 1 C at 1.87 Å.", "r²SCAN": -0.79, "HSE06": -0.73, "PBEsol": -0.75}, {"member": "Cu_i(+1)", "note": "The Si is on or near a site of its own, 2.8 Å from the nearest part of the defect, and has 4 O at 1.59 to 1.67 Å. It was chosen for its initial-state shift.", "r²SCAN": 1.24, "HSE06": 1.26, "PBEsol": 1.22}, {"member": "F_i(+1)", "note": "The Si is on or near a site of its own, 2.6 Å from the nearest part of the defect, and has 4 O at 1.58 to 1.79 Å. It was chosen for its initial-state shift. In the search for starts, the same atoms had a lower state as another defect, so this one is metastable. ", "r²SCAN": 1.83, "HSE06": 1.92, "PBEsol": 1.73}, {"member": "F_i(-1)", "note": "The Si is on or near a site of its own, 1.7 Å from the nearest part of the defect, and has 4 O at 1.65 to 1.73 Å and 1 F at 1.72 Å.", "r²SCAN": -1.36, "HSE06": -1.39, "PBEsol": -1.38}, {"member": "H_i(+1)", "note": "The Si is on or near a site of its own, 2.3 Å from the nearest part of the defect, and has 4 O at 1.58 to 1.76 Å. It was chosen for its initial-state shift.", "r²SCAN": 1.72, "HSE06": 1.75, "PBEsol": 1.66}, {"member": "H_i(-1)", "note": "The Si is on or near a site of its own, 1.5 Å from the nearest part of the defect, and has 1 H at 1.51 Å and 4 O at 1.67 to 1.75 Å.", "r²SCAN": -2.37, "HSE06": -2.39, "PBEsol": -2.32}, {"member": "Ir_i(+3)", "note": "The Si is on or near a site of its own, 2.8 Å from the nearest part of the defect, and has 4 O at 1.56 to 1.71 Å. It was chosen for its initial-state shift.", "r²SCAN": 3.36, "HSE06": 3.43, "PBEsol": 3.27}, {"member": "Ir_i(-1)", "note": "The Si is on or near a site of its own, 2.3 Å from the nearest part of the defect, and has 4 O at 1.66 to 1.77 Å and 1 Ir at 2.28 Å.", "r²SCAN": -2.29, "HSE06": -2.28, "PBEsol": -2.17}, {"member": "K_i(+1)", "note": "The Si is on or near a site of its own, 3.0 Å from the nearest part of the defect, and has 4 O at 1.59 to 1.64 Å. It was chosen for its initial-state shift.", "r²SCAN": 1.14, "HSE06": 1.15, "PBEsol": 1.11}, {"member": "Li_i(+1)", "note": "The Si is on or near a site of its own, 2.6 Å from the nearest part of the defect, and has 4 O at 1.59 to 1.64 Å and 1 Li at 2.55 Å.", "r²SCAN": 1.21, "HSE06": 1.22, "PBEsol": 1.19}, {"member": "N_i(+1)", "note": "The Si is on or near a site of its own, 1.9 Å from the nearest part of the defect, and has 3 O at 1.58 to 1.59 Å and 1 N at 1.88 Å.", "r²SCAN": 1.22, "HSE06": 1.4, "PBEsol": 1.13}, {"member": "N_i(-1)", "note": "The Si is on or near a site of its own, 1.7 Å from the nearest part of the defect, and has 3 O at 1.62 to 1.63 Å and 1 N at 1.70 Å.", "r²SCAN": -1.35, "HSE06": -1.33, "PBEsol": -1.32}, {"member": "Na_i(+1)", "note": "The Si is on or near a site of its own, 2.9 Å from the nearest part of the defect, and has 4 O at 1.59 to 1.64 Å. It was chosen for its initial-state shift.", "r²SCAN": 1.11, "HSE06": 1.12, "PBEsol": 1.09}, {"member": "Pt_i(+2)", "note": "The Si is on or near a site of its own, 2.7 Å from the nearest part of the defect, and has 4 O at 1.57 to 1.70 Å. It was chosen for its initial-state shift.", "r²SCAN": 2.68, "HSE06": 2.72, "PBEsol": 2.61}, {"member": "Pt_i(0)", "note": "The Si is on or near a site of its own, 2.3 Å from the nearest part of the defect, and has 4 O at 1.64 to 1.80 Å and 1 Pt at 2.31 Å. Another Si's initial-state shift in r²SCAN is the other way, +0.57 eV against this one's -0.03.", "r²SCAN": -0.58, "HSE06": -0.54, "PBEsol": -0.53}]}]}